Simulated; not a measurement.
{"material": "P-6m2 TaN(10-10) on R-3m B₆P(10-11)", "family": "metals on semiconductors and insulators", "design": {"substrate": "B6P", "film": "TaN P-6m2", "fit": 1}, "method": "One abrupt interface between two stoichiometric slabs in vacuum, at 0 K, with the film strained to the substrate. Indices are on the axes of each space group's standard setting. Each crystal was relaxed beforehand in r²SCAN+rVV10 in VASP. The learned potential PET-MAD ranked its faces and endings, and with D3 chose the arrangement, and but for magnetic metals and some other magnets set the film's thinning and inner displacements and each slab's far face, which DFT holds as they are. r²SCAN+rVV10 in our DFT code (PAW, 480 eV, dipole correction) relaxed up to 6 Å on each side of the interface, and the same atoms of each slab alone, for up to three pairs of endings. The values are those of the pair with the highest work of separation less the cost of its two cuts, which is the potential's less what the bare slabs gain in DFT. Band edges are those of the unstrained bulk crystals in HSE06, plus any spin–orbit shift from r²SCAN in VASP, lined up by the atoms' potentials in each slab's middle, and followed to the interface along any field there.", "check_against_measurements": {"summary": "The barriers were compared with published measurements on 249 pairs, whatever face was measured and with a pair's two barriers related by its measured gap, and were 0.45 eV off for electrons and 0.53 for holes (root mean square), with the largest misses on wide gaps. Their differences between two substrates under one metal beat predicting none, though for electrons only narrowly without the gaps of over 5 eV, but those between two metals on one substrate didn't: they were 0.44 eV off against 0.38, though 70% of those measured at 0.2 eV or more had the right sign. The works were compared with those of 62 pairs, mostly from liquid drops on ceramics or glass and then raised by 28% (the median by which the solid metals' calculated surface energies exceed their liquids' measured surface tensions), and were 0.76 J/m² too high on average, most of all on nitrides, SiC and diamond, and their differences were worse than predicting none (1.04 against 0.54 J/m²). The dipole is unchecked. Where two metals' barriers were calculated to differ by 0.65 eV or more, the measured difference was typically a third of that, so a ranking of metals is the calculation's, and may not hold in real contacts. The 25 electron barriers that were calculated at 0.6 eV or less, with 1.5 eV or more for holes, were 0.5 eV too low on average. About a fifth of the library was added after this comparison: most of its magnets, ordered alloys and semimetals, every crystal of over 24 atoms, and those with Pr, Nd or a noble gas. Eleven electron barriers with those metals, seven of them Cr's, were then 0.77 eV off, or 0.43 without Cr on BN, which was 2.2 eV too low. Three more were stopped unfinished.", "properties": {"electron barrier": {"bar": "missed, with an error in a change of substrate of 0.63 eV, against a bar of 0.40 and 1.31 for predicting no change", "least_change_taken_as_resolved": "0.65 eV"}, "hole barrier": {"bar": "missed, with an error in a change of substrate of 0.80 eV, against a bar of 0.40 and 1.71 for predicting no change", "least_change_taken_as_resolved": "0.8 eV"}}, "failed": {"a barrier's change between two metals on one substrate": "an error of 0.44 eV, against a bar of 0.40 and 0.38 for predicting no change", "work of separation": "an error in a change of 1.04 J/m², against a bar of 0.45 and 0.54 for predicting no change"}}, "known_limit": "Against measurements of liquid metals on crystals with a gap, this method's works of separation did worse than predicting no change. They are those of ideal, clean faces, and can be many times the measured ones, above all on diamond, SiC and nitrides.", "warnings": ["Nothing tests how far the two crystals would react in time, or whether this interface could be grown. Other faces, endings or oxygen contents can give very different values."], "caution": "Some of these results are doubtful; see the notes after them.", "substrate": {"formula": "B6P", "space_group": "R-3m", "lattice_lengths_A": [5.972, 5.972, 11.814], "face": "(10-11)", "cells_in_the_ending": 1, "outer_planes_before_relaxing": "P, B₂ at 0.5 Å, B₂ at 1.0 Å, B₄ at 1.9 Å", "on_the_relaxed_bare_face": "each element's outermost atom lies at a depth of 0.0 Å for P and 0.7 Å for B", "hse06_gap_eV": 3.2, "r2scan_rvv10_gap_without_spin_orbit_coupling_eV": 2.64, "spin_orbit_coupling_included": false, "bare_ionisation_energy_eV": 7.19, "bare_electron_affinity_eV": 3.99}, "film": {"formula": "TaN", "space_group": "P-6m2", "lattice_lengths_A": [2.931, 2.931, 2.881], "face": "(10-10)", "cells_in_the_ending": 1, "outer_planes_before_relaxing": "N, Ta at 0.8 Å, N at 2.5 Å", "on_the_relaxed_bare_face": "each element's outermost atom lies at a depth of 0.0 Å for N and 0.6 Å for Ta", "note": "The lattice lengths are the unstrained crystal's, and the bare levels the strained film's.", "bare_work_function_eV": 5.42}, "fit": "6 cells of TaN(10-10) on 2 of B₆P(10-11), with [1-210] along [1-210], in 51.3 Å² and 172 atoms; the film is strained by +1.9% and −0.5% in the plane and −0.2% along its normal", "values": {"electron_barrier_eV": 0.65, "hole_barrier_eV": 2.55, "work_of_separation_J_per_m2": 1.7, "shortest_distance_across_A": 1.54, "interface_dipole_eV": 0.78}, "standard_errors": {"electron_barrier_eV": 0.08, "hole_barrier_eV": 0.08, "interface_dipole_eV": 0.08}, "definitions": {"electron_barrier_eV": "The substrate's conduction edge less the Fermi level.", "hole_barrier_eV": "The Fermi level less the substrate's valence edge.", "work_of_separation_J_per_m2": "The energy to part the interface into two relaxed slabs, with the film still strained.", "shortest_distance_across_A": "The shortest distance between an atom of the substrate and one of the film.", "interface_dipole_eV": "How far joining raises the film's levels against the substrate's, from where a common vacuum level puts them.", "standard_errors": "Rough allowances for tied endings, a field in a slab, charge in r²SCAN's bands or a semimetal's gap on the k-mesh. They aren't statistical, and leave out the method's own error."}, "search": ["the learned potential PET-MAD, with D3's dispersion, relaxed 32 placings, and has a work of separation of 2.01 J/m² for this one", "B₆P ends, before relaxing and in one cell of its face, in P, B₂ at 0.5 Å, B₂ at 1.0 Å, B₄ at 1.9 Å", "TaN ends, before relaxing and in one cell of its face, in N, Ta at 0.8 Å, N at 2.5 Å"], "other_endings": [], "bonding": "shortest distance across 1.54 Å (N–B, the film's atom first); contacts within 1.17 times their covalent radii and 0.7 Å of both atoms' shortest: N–B 7.8 per nm² at 1.54–1.60 Å, N–P 3.9 per nm² at 1.69 Å", "structure": {"cell_A": [[-3.407, 4.905, 0.0], [-7.061, -4.905, 0.0], [0.0, 0.0, 44.8]], "symbols": "P B B B B B B B B B B B B P P B B B B B B B B B B B B P P B B B B B B B B B B B B P P B B B B B B B B B B B B P P B B B B B B B B B B B B P P B B B B B B B B B B B B P P B B B B B B B B B B B B P P B B B B B B B B B B B B P Ta N Ta N Ta N Ta N Ta N Ta N Ta N Ta N Ta N Ta N Ta N Ta N Ta N Ta N Ta N Ta N Ta N Ta N Ta N Ta N Ta N Ta N Ta N Ta N Ta N Ta N Ta N Ta N Ta N Ta N", "substrate_atoms": 112, "positions_from_the_learned_potential_A": [[-6.01, -0.55, 7.3], [-8.74, -2.44, 8.09], [-3.04, 1.53, 8.14], [-3.22, 3.2, 8.5], [-1.53, 0.77, 8.49], [-7.64, -2.87, 9.37], [-8.76, -1.25, 9.37], [-4.12, 1.92, 9.44], [-3.05, 0.38, 9.44], [-1.56, 0.84, 10.27], [-3.16, 3.15, 10.27], [-8.65, -2.38, 10.74], [-3.05, 1.52, 10.92], [-5.97, -0.51, 11.33], [-7.66, -1.68, 12.21], [-3.51, 1.2, 12.59], [-4.98, 0.18, 12.79], [-6.83, -3.05, 13.26], [-8.65, -0.43, 13.26], [-2.44, 0.8, 14.07], [-3.51, 2.34, 14.07], [-0.72, 0.64, 14.19], [-3.06, 4.01, 14.19], [-8.62, -0.42, 15.01], [-6.81, -3.03, 15.01], [-3.41, 1.26, 15.47], [-4.89, 0.24, 15.68], [-7.8, -1.78, 16.05], [-2.42, 1.95, 16.95], [-5.34, -0.07, 17.32], [-6.81, -1.09, 17.53], [-1.6, 0.59, 18.0], [-3.41, 3.2, 18.0], [-9.5, -0.47, 18.81], [-7.16, -3.83, 18.81], [-7.78, -0.63, 18.93], [-6.71, -2.17, 18.93], [-3.39, 3.22, 19.74], [-1.57, 0.61, 19.74], [-5.24, -0.0, 20.21], [-6.71, -1.03, 20.42], [-2.55, 1.86, 20.75], [-4.24, 0.68, 21.67], [-7.13, -1.31, 22.11], [-8.6, -2.35, 22.2], [-8.64, -0.68, 22.73], [-7.04, -2.94, 22.71], [-6.12, -1.71, 23.68], [-7.19, -0.22, 23.7], [-2.59, 2.96, 23.54], [-1.49, 1.42, 23.53], [-7.14, -2.98, 24.42], [-8.74, -0.79, 24.46], [-7.25, -1.41, 25.11], [-1.72, 2.4, 25.0], [-4.3, 0.65, 25.27], [-4.19, 4.36, 7.3], [-6.91, 2.47, 8.09], [-8.27, 1.53, 8.14], [-5.04, -1.7, 8.5], [-6.76, 0.77, 8.49], [-5.81, 2.04, 9.37], [-3.53, -1.25, 9.37], [-5.95, -2.99, 9.44], [-8.29, 0.38, 9.44], [-6.79, 0.84, 10.27], [-4.99, -1.75, 10.27], [-6.83, 2.53, 10.74], [-4.88, -3.39, 10.92], [-0.74, -0.51, 11.33], [-5.83, 3.22, 12.21], [-8.74, 1.2, 12.59], [-10.22, 0.18, 12.79], [-5.01, 1.86, 13.26], [-3.41, -0.43, 13.26], [-7.67, 0.8, 14.07], [-5.34, -2.57, 14.07], [-5.95, 0.64, 14.19], [-4.89, -0.9, 14.19], [-3.39, -0.42, 15.01], [-4.98, 1.87, 15.01], [-8.65, 1.26, 15.47], [-10.12, 0.24, 15.68], [-5.97, 3.12, 16.05], [-7.66, 1.95, 16.95], [-3.51, 4.83, 17.32], [-4.98, 3.81, 17.53], [-6.83, 0.59, 18.0], [-5.24, -1.7, 18.0], [-4.27, -0.47, 18.81], [-5.34, 1.07, 18.81], [-2.55, -0.63, 18.93], [-4.89, 2.74, 18.93], [-5.22, -1.69, 19.74], [-6.81, 0.61, 19.74], [-3.41, 4.9, 20.21], [-4.89, 3.88, 20.42], [-4.39, -3.05, 20.79], [-9.46, 0.69, 21.67], [-5.36, 3.54, 22.04], [-3.44, -2.38, 22.3], [-3.42, -0.69, 22.72], [-5.27, 1.92, 22.7], [-4.26, 3.17, 23.47], [-1.87, -0.21, 23.48], [-4.37, -1.87, 23.76], [-6.72, 1.47, 23.74], [-5.17, 2.02, 24.42], [-3.27, -0.62, 24.45], [-5.06, 3.72, 24.96], [-6.6, 2.67, 25.14], [-6.13, -4.25, 25.27], [-2.81, -0.23, 37.5], [-6.55, 2.63, 36.69], [-5.37, 3.44, 35.01], [-5.69, 1.4, 34.16], [-2.81, -0.24, 32.48], [-6.54, 2.62, 31.64], [-5.36, 3.44, 29.94], [-5.67, 1.4, 29.14], [-4.51, 2.2, 27.4], [-6.64, 2.57, 26.67], [-4.51, 2.22, 37.5], [-4.84, 0.17, 36.69], [-3.66, 0.99, 35.01], [-3.99, -1.06, 34.16], [-4.51, 2.21, 32.48], [-4.84, 0.17, 31.64], [-3.65, 0.99, 29.94], [-3.97, -1.05, 29.14], [-2.8, -0.27, 27.4], [-4.91, 0.14, 26.74], [-5.16, -1.87, 37.5], [-8.9, 0.99, 36.69], [-7.72, 1.81, 35.01], [-8.05, -0.24, 34.16], [-5.16, -1.88, 32.48], [-8.9, 0.99, 31.64], [-7.72, 1.8, 29.97], [-8.06, -0.25, 29.14], [-6.87, 0.59, 27.49], [-8.83, 1.04, 26.74], [-6.87, 0.58, 37.5], [-7.2, -1.46, 36.69], [-6.02, -0.65, 35.01], [-6.34, -2.69, 34.16], [-6.87, 0.58, 32.48], [-7.19, -1.47, 31.64], [-6.01, -0.65, 29.97], [-6.35, -2.7, 29.14], [-5.17, -1.87, 27.49], [-7.1, -1.39, 26.64], [-7.52, -3.5, 37.5], [-4.19, 4.26, 36.69], [-10.07, 0.17, 35.01], [-3.34, 3.03, 34.16], [-7.52, -3.51, 32.48], [-4.19, 4.26, 31.64], [-10.08, 0.16, 29.93], [-3.33, 3.03, 29.07], [-9.19, -1.07, 27.4], [-4.44, 4.08, 26.4], [-9.22, -1.05, 37.5], [-2.49, 1.81, 36.69], [-8.37, -2.28, 35.01], [-1.64, 0.58, 34.16], [-9.22, -1.06, 32.48], [-2.49, 1.8, 31.64], [-8.37, -2.28, 29.94], [-1.63, 0.57, 29.07], [-7.5, -3.52, 27.4], [-2.24, 1.96, 26.44]], "relaxed_positions_A": [[-6.01, -0.55, 7.3], [-8.74, -2.44, 8.09], [-3.04, 1.53, 8.14], [-3.22, 3.2, 8.5], [-1.53, 0.77, 8.49], [-7.64, -2.87, 9.37], [-8.76, -1.25, 9.37], [-4.12, 1.92, 9.44], [-3.05, 0.38, 9.44], [-1.56, 0.84, 10.27], [-3.16, 3.15, 10.27], [-8.65, -2.38, 10.74], [-3.05, 1.52, 10.92], [-5.97, -0.51, 11.33], [-7.66, -1.68, 12.21], [-3.51, 1.2, 12.59], [-4.98, 0.18, 12.79], [-6.83, -3.05, 13.26], [-8.65, -0.43, 13.26], [-2.44, 0.8, 14.07], [-3.51, 2.34, 14.07], [-0.72, 0.64, 14.19], [-3.06, 4.01, 14.19], [-8.62, -0.42, 15.01], [-6.81, -3.03, 15.01], [-3.41, 1.26, 15.47], [-4.89, 0.24, 15.68], [-7.8, -1.78, 16.05], [-2.42, 1.95, 16.95], [-5.34, -0.07, 17.32], [-6.81, -1.09, 17.53], [-1.6, 0.59, 18.0], [-3.41, 3.2, 18.0], [-9.5, -0.47, 18.81], [-7.16, -3.83, 18.81], [-7.78, -0.63, 18.93], [-6.71, -2.17, 18.93], [-3.39, 3.22, 19.74], [-1.57, 0.61, 19.74], [-5.24, -0.0, 20.21], [-6.71, -1.03, 20.42], [-2.56, 1.86, 20.77], [-4.25, 0.68, 21.69], [-7.14, -1.31, 22.09], [-8.61, -2.35, 22.22], [-8.65, -0.69, 22.75], [-7.04, -2.94, 22.72], [-6.12, -1.7, 23.66], [-7.18, -0.23, 23.68], [-2.59, 2.96, 23.57], [-1.48, 1.42, 23.56], [-7.11, -2.97, 24.44], [-8.72, -0.77, 24.48], [-7.25, -1.42, 25.15], [-1.72, 2.39, 25.04], [-4.29, 0.67, 25.33], [-4.19, 4.36, 7.3], [-6.91, 2.47, 8.09], [-8.27, 1.53, 8.14], [-5.04, -1.7, 8.5], [-6.76, 0.77, 8.49], [-5.81, 2.04, 9.37], [-3.53, -1.25, 9.37], [-5.95, -2.99, 9.44], [-8.29, 0.38, 9.44], [-6.79, 0.84, 10.27], [-4.99, -1.75, 10.27], [-6.83, 2.53, 10.74], [-4.88, -3.39, 10.92], [-0.74, -0.51, 11.33], [-5.83, 3.22, 12.21], [-8.74, 1.2, 12.59], [-10.22, 0.18, 12.79], [-5.01, 1.86, 13.26], [-3.41, -0.43, 13.26], [-7.67, 0.8, 14.07], [-5.34, -2.57, 14.07], [-5.95, 0.64, 14.19], [-4.89, -0.9, 14.19], [-3.39, -0.42, 15.01], [-4.98, 1.87, 15.01], [-8.65, 1.26, 15.47], [-10.12, 0.24, 15.68], [-5.97, 3.12, 16.05], [-7.66, 1.95, 16.95], [-3.51, 4.83, 17.32], [-4.98, 3.81, 17.53], [-6.83, 0.59, 18.0], [-5.24, -1.7, 18.0], [-4.27, -0.47, 18.81], [-5.34, 1.07, 18.81], [-2.55, -0.63, 18.93], [-4.89, 2.74, 18.93], [-5.22, -1.69, 19.74], [-6.81, 0.61, 19.74], [-3.41, 4.9, 20.21], [-4.89, 3.88, 20.42], [-4.4, -3.05, 20.79], [-9.47, 0.68, 21.69], [-5.36, 3.54, 22.04], [-3.45, -2.38, 22.3], [-3.42, -0.69, 22.74], [-5.28, 1.92, 22.72], [-4.27, 3.16, 23.49], [-1.88, -0.22, 23.5], [-4.38, -1.89, 23.75], [-6.74, 1.47, 23.73], [-5.2, 2.0, 24.43], [-3.29, -0.63, 24.47], [-5.06, 3.71, 24.99], [-6.6, 2.67, 25.17], [-6.14, -4.26, 25.33], [-2.79, -0.25, 37.54], [-6.52, 2.61, 36.73], [-5.34, 3.42, 35.04], [-5.67, 1.38, 34.19], [-2.79, -0.26, 32.51], [-6.52, 2.6, 31.67], [-5.34, 3.42, 29.99], [-5.66, 1.39, 29.17], [-4.48, 2.19, 27.47], [-6.65, 2.54, 26.7], [-4.49, 2.2, 37.54], [-4.82, 0.16, 36.73], [-3.64, 0.97, 35.04], [-3.97, -1.07, 34.19], [-4.49, 2.2, 32.51], [-4.81, 0.15, 31.67], [-3.63, 0.97, 29.99], [-3.96, -1.08, 29.17], [-2.78, -0.28, 27.47], [-4.85, 0.13, 26.83], [-5.14, -1.89, 37.54], [-8.88, 0.97, 36.73], [-7.69, 1.79, 35.04], [-8.02, -0.26, 34.19], [-5.14, -1.89, 32.51], [-8.87, 0.97, 31.67], [-7.7, 1.79, 30.01], [-8.02, -0.27, 29.17], [-6.85, 0.57, 27.54], [-8.84, 1.0, 26.83], [-6.84, 0.57, 37.54], [-7.17, -1.48, 36.73], [-5.99, -0.66, 35.04], [-6.32, -2.71, 34.19], [-6.84, 0.56, 32.51], [-7.17, -1.48, 31.67], [-5.99, -0.66, 30.01], [-6.33, -2.71, 29.17], [-5.15, -1.89, 27.54], [-7.06, -1.39, 26.68], [-7.49, -3.52, 37.54], [-4.17, 4.24, 36.73], [-10.05, 0.15, 35.04], [-3.32, 3.01, 34.19], [-7.49, -3.53, 32.51], [-4.16, 4.24, 31.67], [-10.05, 0.15, 29.99], [-3.3, 3.01, 29.11], [-9.17, -1.08, 27.47], [-4.45, 4.04, 26.43], [-9.2, -1.07, 37.54], [-2.46, 1.79, 36.73], [-8.34, -2.3, 35.04], [-1.61, 0.56, 34.19], [-9.2, -1.07, 32.51], [-2.46, 1.79, 31.67], [-8.35, -2.3, 29.99], [-1.61, 0.55, 29.11], [-7.49, -3.54, 27.48], [-2.2, 1.96, 26.48]], "largest_force_eV_per_A": 0.053}, "notes_on_the_results": {"warnings": ["The slab of B₆P carries a field, by which its levels are put 0.52 eV lower at the interface than in its middle. The values are less sure for that.", "Alone, the slab of B₆P has states deep in its gap, as a face that isn't fully reconstructed does. Its bare levels, the dipole and the work may therefore be far from a real surface's, and so may the line-up where the crystals hardly bond."]}, "run_times": ["structure search with the learned potential PET-MAD and D3 (172 atoms): 350 s on 16 vCPUs (AMD EPYC).", "r²SCAN+rVV10 potentials and edges of a bulk crystal in our DFT code (14 atoms): 3 s on 16 vCPUs (AMD EPYC).", "HSE06 band edges of a bulk crystal in our DFT code (14 atoms): 8 s on 16 vCPUs (AMD EPYC).", "r²SCAN+rVV10 relaxation of a slab in our DFT code, 3 runs (60 to 172 atoms): 36 to 232 s each on 16 vCPUs (AMD EPYC).", "r²SCAN+rVV10 single point of a slab in our DFT code, 3 runs (60 to 172 atoms): 56 to 197 s each on 16 vCPUs (AMD EPYC, Intel Xeon)."]}